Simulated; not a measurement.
{"formula": "TiTaAu", "space_group": "P4/nmm", "property": "Bader charges", "method": {"name": "r²SCAN, with Bader's analysis of the density", "program": "our DFT code", "known_error": "In our tests on over 100 crystals, our DFT code's and VASP's mean charges of an element differed by 0.01 e in the median, and by about 0.3 e at most, in perchlorates, where our DFT code's match a calculation with all the electrons."}, "notes": ["A Bader charge is not an oxidation state: in a salt it's usually smaller, and in an alloy it also counts how the atoms share the space.", "Our own script averages the atoms' charges, and gives any maximum of the density on a bond between two like atoms of a non-metal or metalloid to those atoms.", "Electrons between the atoms, as in an electride, count as an atom's unless the density has a maximum there.", "The values leave out spin–orbit coupling."], "values": {"mean_charges_e": {"Ti": 1.26, "Ta": -0.28, "Au": -0.98}, "mean_basin_volumes_Å3": {"Ti": 10.8, "Ta": 19.8, "Au": 21.1}}, "structure": {"origin_choice": 2, "cell": {"a": 3.347, "c": 9.229}, "sites": [["Ti", "2c", 0.25, 0.25, 0.2409], ["Ta", "2c", 0.25, 0.25, 0.5809], ["Au", "2c", 0.25, 0.25, 0.9094]], "relaxed_in": "r²SCAN", "starting_structure": "a guess, made by putting other elements into a known structure and scaling its cell"}, "ground_state": {"method": "r²SCAN", "program": "our DFT code", "energy_above_hull_meV_per_atom": 17, "magnetic_order": "none"}, "run_times": {"this_property": ["Our DFT code, r²SCAN single point with Bader charges (6 atoms, 864 k-points): 24 s on 4 vCPUs (AMD EPYC)."]}}